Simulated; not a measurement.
{"series": "The (110) films of MoSi2 (C11b)", "what_changes": "the thickness", "about": "These values are gathered from the members' own records, and the series may have further members that aren't given here. A pair of members is compared in the methods that have both. The methods disagree on it if two put it in opposite orders, each by more than any stated margin, and it's otherwise too close to tell if one is within that margin. Signs are counted likewise. A percentage is null where the mean size is within the margin. Agreement between methods doesn't show that they're right.", "quantities": [{"quantity": "the ballistic conductance per area along [1-1-1], in 1/(fΩ m²)", "methods_and_checks": [{"for": ["0.23 nm, of MoSi2", "4.08 nm, of Mo18Si36", "4.98 nm, of Mo22Si44"], "about": "Plane-wave DFT in VASP, for perfect, free-standing cuts through the crystal, relaxed in r²SCAN in their shortest repeat, and scaled to each other method's lattice. Sizes are nominal. The ballistic conductance counts the open channels at 300 K, and isn't a resistivity. It hasn't been checked against measurements."}, {"for": ["0.45 nm, of Mo2Si4", "0.68 nm, of Mo3Si6", "0.91 nm, of Mo4Si8", "1.13 nm, of Mo5Si10", "1.36 nm, of Mo6Si12", "1.81 nm, of Mo8Si16", "2.27 nm, of Mo10Si20", "2.94 nm, of Mo13Si26"], "about": "Plane-wave DFT in VASP, for perfect, free-standing cuts through the crystal, relaxed in r²SCAN in their shortest repeat, and scaled to each other method's lattice. PBEsol+SOC has spin–orbit coupling. Sizes are nominal. The ballistic conductance counts the open channels at 300 K, and isn't a resistivity. It hasn't been checked against measurements."}], "members": [{"member": "0.23 nm, of MoSi2", "note": "It has moments in r²SCAN, unlike the bulk in these runs. r²SCAN tends to overestimate a metal's moments, so they may be too large or spurious.", "r²SCAN": 1.67, "PBEsol": 1.81, "RPBE": 1.79}, {"member": "0.45 nm, of Mo2Si4", "r²SCAN": 0.688, "PBEsol": 0.765, "RPBE": 0.742, "PBEsol+SOC": 0.748}, {"member": "0.68 nm, of Mo3Si6", "r²SCAN": 0.567, "PBEsol": 0.614, "RPBE": 0.606, "PBEsol+SOC": 0.605}, {"member": "0.91 nm, of Mo4Si8", "r²SCAN": 0.397, "PBEsol": 0.425, "RPBE": 0.408, "PBEsol+SOC": 0.404}, {"member": "1.13 nm, of Mo5Si10", "r²SCAN": 0.314, "PBEsol": 0.342, "RPBE": 0.325, "PBEsol+SOC": 0.331}, {"member": "1.36 nm, of Mo6Si12", "r²SCAN": 0.287, "PBEsol": 0.336, "RPBE": 0.316, "PBEsol+SOC": 0.315}, {"member": "1.81 nm, of Mo8Si16", "r²SCAN": 0.274, "PBEsol": 0.313, "RPBE": 0.291, "PBEsol+SOC": 0.294}, {"member": "2.27 nm, of Mo10Si20", "r²SCAN": 0.242, "PBEsol": 0.275, "RPBE": 0.255, "PBEsol+SOC": 0.262}, {"member": "2.94 nm, of Mo13Si26", "r²SCAN": 0.212, "PBEsol": 0.238, "RPBE": 0.222, "PBEsol+SOC": 0.231}, {"member": "4.08 nm, of Mo18Si36", "r²SCAN": 0.188, "PBEsol": 0.215, "RPBE": 0.2}, {"member": "4.98 nm, of Mo22Si44", "r²SCAN": 0.18, "PBEsol": 0.204, "RPBE": 0.19}], "agreement": {"margin": 0.004, "all methods": {"on_each_member's_sign": {"agree": 11, "disagree": 0}, "on_each_pair's_order": {"agree": 55, "disagree": 0}}, "PBEsol against r²SCAN": {"on_each_member's_sign": {"agree": 11, "disagree": 0}, "on_each_pair's_order": {"agree": 55, "disagree": 0}, "mean_difference": 0.0471, "mean_absolute_difference_as_percent_of_the_mean_size": 10.3, "mean_absolute_difference_in_changes_between_members_as_percent_of_their_mean_size": 8.3}, "RPBE against r²SCAN": {"on_each_member's_sign": {"agree": 11, "disagree": 0}, "on_each_pair's_order": {"agree": 55, "disagree": 0}, "mean_difference": 0.0296, "mean_absolute_difference_as_percent_of_the_mean_size": 6.5, "mean_absolute_difference_in_changes_between_members_as_percent_of_their_mean_size": 7.8}, "PBEsol+SOC against r²SCAN": {"on_each_member's_sign": {"agree": 8, "disagree": 0}, "on_each_pair's_order": {"agree": 28, "disagree": 0}, "mean_difference": 0.0261, "mean_absolute_difference_as_percent_of_the_mean_size": 7.0, "mean_absolute_difference_in_changes_between_members_as_percent_of_their_mean_size": 9.4}}}, {"quantity": "the ballistic conductance per area along [1-10], in 1/(fΩ m²)", "methods_and_checks": [{"for": ["0.23 nm, of MoSi2", "4.08 nm, of Mo18Si36", "4.98 nm, of Mo22Si44"], "about": "Plane-wave DFT in VASP, for perfect, free-standing cuts through the crystal, relaxed in r²SCAN in their shortest repeat, and scaled to each other method's lattice. Sizes are nominal. The ballistic conductance counts the open channels at 300 K, and isn't a resistivity. It hasn't been checked against measurements."}, {"for": ["0.45 nm, of Mo2Si4", "0.68 nm, of Mo3Si6", "0.91 nm, of Mo4Si8", "1.13 nm, of Mo5Si10", "1.36 nm, of Mo6Si12", "1.81 nm, of Mo8Si16", "2.27 nm, of Mo10Si20", "2.94 nm, of Mo13Si26"], "about": "Plane-wave DFT in VASP, for perfect, free-standing cuts through the crystal, relaxed in r²SCAN in their shortest repeat, and scaled to each other method's lattice. PBEsol+SOC has spin–orbit coupling. Sizes are nominal. The ballistic conductance counts the open channels at 300 K, and isn't a resistivity. It hasn't been checked against measurements."}], "members": [{"member": "0.23 nm, of MoSi2", "note": "It has moments in r²SCAN, unlike the bulk in these runs. r²SCAN tends to overestimate a metal's moments, so they may be too large or spurious.", "r²SCAN": 1.68, "PBEsol": 1.82, "RPBE": 1.79}, {"member": "0.45 nm, of Mo2Si4", "r²SCAN": 0.683, "PBEsol": 0.725, "RPBE": 0.762, "PBEsol+SOC": 0.674}, {"member": "0.68 nm, of Mo3Si6", "r²SCAN": 0.652, "PBEsol": 0.651, "RPBE": 0.63, "PBEsol+SOC": 0.645}, {"member": "0.91 nm, of Mo4Si8", "r²SCAN": 0.46, "PBEsol": 0.507, "RPBE": 0.483, "PBEsol+SOC": 0.461}, {"member": "1.13 nm, of Mo5Si10", "r²SCAN": 0.382, "PBEsol": 0.407, "RPBE": 0.384, "PBEsol+SOC": 0.387}, {"member": "1.36 nm, of Mo6Si12", "r²SCAN": 0.301, "PBEsol": 0.368, "RPBE": 0.332, "PBEsol+SOC": 0.336}, {"member": "1.81 nm, of Mo8Si16", "r²SCAN": 0.264, "PBEsol": 0.328, "RPBE": 0.288, "PBEsol+SOC": 0.299}, {"member": "2.27 nm, of Mo10Si20", "r²SCAN": 0.254, "PBEsol": 0.302, "RPBE": 0.265, "PBEsol+SOC": 0.284}, {"member": "2.94 nm, of Mo13Si26", "r²SCAN": 0.212, "PBEsol": 0.244, "RPBE": 0.218, "PBEsol+SOC": 0.234}, {"member": "4.08 nm, of Mo18Si36", "r²SCAN": 0.185, "PBEsol": 0.216, "RPBE": 0.194}, {"member": "4.98 nm, of Mo22Si44", "r²SCAN": 0.175, "PBEsol": 0.197, "RPBE": 0.179}], "agreement": {"margin": 0.003, "all methods": {"on_each_member's_sign": {"agree": 11, "disagree": 0}, "on_each_pair's_order": {"agree": 55, "disagree": 0}}, "PBEsol against r²SCAN": {"on_each_member's_sign": {"agree": 11, "disagree": 0}, "on_each_pair's_order": {"agree": 55, "disagree": 0}, "mean_difference": 0.047, "mean_absolute_difference_as_percent_of_the_mean_size": 9.9, "mean_absolute_difference_in_changes_between_members_as_percent_of_their_mean_size": 9.2}, "RPBE against r²SCAN": {"on_each_member's_sign": {"agree": 11, "disagree": 0}, "on_each_pair's_order": {"agree": 55, "disagree": 0}, "mean_difference": 0.0252, "mean_absolute_difference_as_percent_of_the_mean_size": 6.1, "mean_absolute_difference_in_changes_between_members_as_percent_of_their_mean_size": 9.7}, "PBEsol+SOC against r²SCAN": {"on_each_member's_sign": {"agree": 8, "disagree": 0}, "on_each_pair's_order": {"agree": 28, "disagree": 0}, "mean_difference": 0.014, "mean_absolute_difference_as_percent_of_the_mean_size": 4.5, "mean_absolute_difference_in_changes_between_members_as_percent_of_their_mean_size": 10.4}}}, {"quantity": "the excess energy over the bulk and any surplus element, for the nominal surface, as a mean of both faces, in J/m²", "methods_and_checks": [{"for": ["0.23 nm, of MoSi2", "4.08 nm, of Mo18Si36", "4.98 nm, of Mo22Si44"], "about": "Plane-wave DFT in VASP, for perfect, free-standing cuts through the crystal, relaxed in r²SCAN in their shortest repeat, and scaled to each other method's lattice. Sizes are nominal. The ballistic conductance counts the open channels at 300 K, and isn't a resistivity. It hasn't been checked against measurements."}, {"for": ["0.45 nm, of Mo2Si4", "0.68 nm, of Mo3Si6", "0.91 nm, of Mo4Si8", "1.13 nm, of Mo5Si10", "1.36 nm, of Mo6Si12", "1.81 nm, of Mo8Si16", "2.27 nm, of Mo10Si20", "2.94 nm, of Mo13Si26"], "about": "Plane-wave DFT in VASP, for perfect, free-standing cuts through the crystal, relaxed in r²SCAN in their shortest repeat, and scaled to each other method's lattice. PBEsol+SOC has spin–orbit coupling. Sizes are nominal. The ballistic conductance counts the open channels at 300 K, and isn't a resistivity. It hasn't been checked against measurements."}], "members": [{"member": "0.23 nm, of MoSi2", "note": "It has moments in r²SCAN, unlike the bulk in these runs. r²SCAN tends to overestimate a metal's moments, so they may be too large or spurious.", "r²SCAN": 2.32, "PBEsol": 2.56, "RPBE": 2.08}, {"member": "0.45 nm, of Mo2Si4", "r²SCAN": 2.24, "PBEsol": 2.4, "RPBE": 1.96}, {"member": "0.68 nm, of Mo3Si6", "r²SCAN": 2.28, "PBEsol": 2.42, "RPBE": 2.0}, {"member": "0.91 nm, of Mo4Si8", "r²SCAN": 2.28, "PBEsol": 2.43, "RPBE": 2.01}, {"member": "1.13 nm, of Mo5Si10", "r²SCAN": 2.3, "PBEsol": 2.44, "RPBE": 2.02}, {"member": "1.36 nm, of Mo6Si12", "r²SCAN": 2.3, "PBEsol": 2.45, "RPBE": 2.02}, {"member": "1.81 nm, of Mo8Si16", "r²SCAN": 2.3, "PBEsol": 2.45, "RPBE": 2.02}, {"member": "2.27 nm, of Mo10Si20", "r²SCAN": 2.3, "PBEsol": 2.45, "RPBE": 2.02}, {"member": "2.94 nm, of Mo13Si26", "r²SCAN": 2.3, "PBEsol": 2.45, "RPBE": 2.02}, {"member": "4.08 nm, of Mo18Si36", "r²SCAN": 2.3, "PBEsol": 2.45, "RPBE": 2.02}, {"member": "4.98 nm, of Mo22Si44", "r²SCAN": 2.3, "PBEsol": 2.45, "RPBE": 2.02}], "agreement": {"margin": 0.03, "all methods": {"on_each_member's_sign": {"agree": 11, "disagree": 0}, "on_each_pair's_order": {"agree": 10, "disagree": 0, "too_close_to_tell": 45}}, "PBEsol against r²SCAN": {"on_each_member's_sign": {"agree": 11, "disagree": 0}, "on_each_pair's_order": {"agree": 10, "disagree": 0, "too_close_to_tell": 45}, "mean_difference": 0.157, "mean_absolute_difference_as_percent_of_the_mean_size": 6.9, "mean_absolute_difference_in_changes_between_members_as_percent_of_their_mean_size": null}, "RPBE against r²SCAN": {"on_each_member's_sign": {"agree": 11, "disagree": 0}, "on_each_pair's_order": {"agree": 12, "disagree": 0, "too_close_to_tell": 43}, "mean_difference": -0.275, "mean_absolute_difference_as_percent_of_the_mean_size": 12.0, "mean_absolute_difference_in_changes_between_members_as_percent_of_their_mean_size": null}}}]}